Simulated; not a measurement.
{"formula": "Ca3P4", "space_group": "Fdd2", "property": "spontaneous polarisation and its reversal", "method": {"name": "r²SCAN, with a search for a non-polar structure from which the Berry phase could be followed, at 0 K", "program": "The DFT code, with our own scripts for that search", "known_error": "In our tests on eight crystals a second program repeated the reference's energy within about 4 meV per atom, but those references all had sound paths to their crystals, and lay less than 200 meV per atom above them."}, "notes": ["The reference was relaxed with its symmetry held, and is given with its own axes, origin and order of sites.", "The search went on to far references, which take a large shear, or a shift of over 1.2 Å for some atom or 0.56 Å as a root mean square.", "Of six far references that were found, DFT was given only the two that a learned potential, PET-OMat, chose after relaxing each itself. No value here is the potential's.", "References were sought only in the crystal's primitive cell. An antipolar order that needs a larger cell wasn't tried, and could lie far lower, even below the crystal."], "caution": "Some of these results are doubtful; see the notes after them.", "structure": {"cell": {"a": 13.7, "b": 16.463, "c": 5.55}, "sites": [["Ca", "8a", 0, 0, 0], ["Ca", "16b", 0, 0.168, 0.481], ["P", "16b", 0.0833, 0.4991, -0.0003], ["P", "16b", 0.088, 0.3283, 0.4908]], "relaxed_in": "r²SCAN", "starting_structure": "a guess, made by putting other elements into another crystal's structure, and relaxing or resizing it with learned potentials"}, "values": {"spontaneous_polarisation_μC_per_cm2": null, "switching_barrier_upper_bound_meV_per_atom": null, "polar_well_depth_upper_bound_meV_per_atom": null, "ideal_switching_field_upper_bound_MV_per_cm": null, "reference_energy_above_the_crystal_meV_per_atom": 211, "reference_structure": {"space_group": "C2/c", "cell": {"a": 5.458, "b": 13.669, "c": 8.524, "beta": 104.17}, "sites": [["Ca", "4e", 0, 0.6218, 0.25], ["Ca", "8f", 0.1915, 0.1278, 0.5914], ["P", "4c", 0.25, 0.25, 0], ["P", "4e", 0, 0.2102, 0.25], ["P", "8f", 0.1654, 0.4582, 0.0662]]}}, "ground_state": {"method": "r²SCAN", "program": "dft", "energy_above_hull_meV_per_atom": 25, "magnetic_order": "none"}, "notes_on_the_results": {"notes": ["No polarisation or barrier is given. The reference is a non-polar structure halfway to the reversed crystal, but it has no gap, or one under 0.15 eV, in r²SCAN (whose gaps are usually too narrow). Each atom is taken straight to a nearby place of its kind in the reversed copy, so routes on which a group turns far, and most on which layers slide, aren't tried.", "With no path to it, a reference this high says little of how firmly the crystal is polar, and no depth is given for the polar well.", "A far one, in space group C2/m, lies 293 meV per atom above the crystal. It gives no polarisation, since it has no gap, or one under 0.15 eV, in r²SCAN (whose gaps are usually too narrow).", "The remaining notes are on the crystal's structure and ground state.", "At its size, the gap in r²SCAN is typically 20 to 40% too narrow, by our tests, and can be under half the real one."]}, "run_times": {"this_property": ["r²SCAN relaxation, 9 runs (14 atoms): from 10 s (45 k-points, 7 steps) to 32 s (144 k-points, 14 steps) on 16 vCPUs (AMD EPYC), summing to 2.5 min.", "r²SCAN single point, 2 runs (14 atoms): 13 s (300 k-points) and 16 s (324 k-points) on 16 vCPUs (AMD EPYC).", "The learned potential PET-OMat, screening of polarisation-switching paths (14 atoms, 6 paths): 27 s on 4 vCPUs (AMD EPYC).", "Together these used 50 vCPU-minutes."]}}